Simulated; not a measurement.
{"formula": "Sr7Y6SF30", "space_group": "R-3", "property": "elastic stiffness", "method": {"name": "r²SCAN, from the stresses under strains of about 1% with the atoms relaxed, at 0 K", "program": "dft", "known_error": "In our tests of r²SCAN on semiconductors and insulators without moments, the bulk modulus was typically 6% from the measured one (167 crystals), and the shear modulus 4%, mostly too high (57)."}, "notes": ["The constants are the independent ones, in Voigt's notation, with x along a and y in the plane of a and b.", "The first three moduli are a polycrystal's, as Hill's means of Reuss's and Voigt's bounds, and they give the sound speeds and the Debye temperature. The hydrostatic bulk modulus is a single crystal's, in the limit of zero pressure. The minimum conductivity is Cahill's estimate of what vibrations alone would carry in the same solid fully disordered, at high temperature, and isn't the crystal's.", "An elastically stable crystal can still have unstable vibrations.", "The remaining notes are on the crystal's structure and ground state.", "The gap of a halide in r²SCAN is typically 25 to 35% too narrow, by our tests."], "values": {"bulk_modulus_GPa": 93.9, "shear_modulus_GPa": 47.0, "young_modulus_GPa": 121, "poisson_ratio": 0.29, "elastically_stable": true, "elastic_constants_GPa": {"C11": 166, "C12": 66.3, "C13": 55.3, "C33": 161, "C44": 41.8, "C14": -5.0, "C15": -3.9}, "density_g_per_cm3": 4.9, "hydrostatic_bulk_modulus_GPa": 93.8, "bulk_modulus_bounds_GPa": [93.8, 94.0], "shear_modulus_bounds_GPa": [46.4, 47.7], "universal_anisotropy_index": 0.15, "bulk_over_shear_modulus": 2.0, "young_moduli_along_x_y_z_GPa": [130, 130, 134], "linear_compressibilities_along_x_y_z_per_TPa": [3.38, 3.38, 3.9], "longitudinal_sound_speed_km_per_s": 5.65, "transverse_sound_speed_km_per_s": 3.1, "mean_sound_speed_km_per_s": 3.45, "debye_temperature_K": 432, "minimum_lattice_thermal_conductivity_W_per_m_K": 1.2}, "structure": {"cell": {"a": 14.441, "c": 9.834}, "sites": [["Sr", "3a", 0, 0, 0], ["Sr", "18f", 0.0116, 0.4353, 0.6718], ["Y", "18f", 0.052, 0.8684, 0.3268], ["S", "3b", 0, 0, 0.5], ["F", "18f", 0.0235, 0.4426, 0.9242], ["F", "18f", 0.0286, 0.4263, 0.4212], ["F", "18f", 0.0393, 0.9002, 0.7514], ["F", "18f", 0.051, 0.8655, 0.0875], ["F", "18f", 0.057, 0.2305, 0.5029]], "relaxed_in": "r²SCAN", "starting_structure": "a guess, made by putting other elements into another crystal's structure, and relaxing or resizing it with learned potentials"}, "ground_state": {"method": "r²SCAN", "program": "dft", "energy_above_hull_meV_per_atom": 0, "magnetic_order": "none"}, "notes_on_the_results": {"notes": ["The remaining notes are on the crystal's structure and ground state.", "The crystal's relaxation began in space group R3 with 44 atoms in the primitive cell, and ended within 0.03 Å of the higher symmetry of space group R-3."]}, "run_times": {"this_property": ["r²SCAN relaxation in a fixed cell for the elastic constants, 5 runs (44 atoms, 28 k-points): from 10 s (1 step) to 2.6 min (4 steps) on 16 vCPUs, summing to 7.1 min."]}}